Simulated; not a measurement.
{"property": "ideal tensile strength", "host": "W", "host_structure": "bcc", "load": "tension along [1 0 0]", "guest": "Sn on 1 of 16 W sites", "cell": "W15Sn", "series": ["The ideal strength of bcc W in tension along [1 0 0], with a guest on 1 of 16 W sites", "The ideal strength of bcc W in tension along [1 0 0], by its share of Sn on W sites"], "definition": "The crystal is stretched along [1 0 0], which is z, with its atoms and the other five stresses relaxed. The x axis is along [0 1 0]. The guests form an ordered, neutral superlattice, whether or not so much would dissolve. Its planes of guests can set the peak, so a random solution's strength may be quite different. The ideal strength is the first peak of the true stress against the engineering strain, along a path that keeps the cell's periodicity and the symmetry that the load leaves. It is an upper bound for a crystal with no defects, and real ones usually fail far below it.", "method": "r²SCAN, PBEsol and RPBE each relaxed the crystal and followed its own path, in VASP 6.6.1 (a patched build), in a cell of 16 atoms with 432 k-points and Methfessel–Paxton smearing of 0.2 eV. All values are from plane waves to 600 eV and the PAW datasets W_sv_GW and Sn_d_GW. Stresses were corrected for the basis's Pulay stress. An optimiser of ours relaxed whatever the load's symmetry leaves free, until what was left should change the stress by about 1% or 0.02 GPa, though a point, even the peak, can be some 6% high where the crystal is about to give way. The highest point was then nudged, within that symmetry, and relaxed again more tightly. A fall of under 2% or 0.12 GPa isn't counted as a peak. The peak is the highest calculated point, so its strain can be off by half a step, and its stress can be about 2% low. The runs had no spin, and at the highest stress a start from parallel moments found no lower state. With no load, the cell was also relaxed from a shake, which found nothing over 0.015 eV lower. The pure host's path, on its own usual k-mesh, was tested near its highest stress, and further back if it was unstable there. The test took the phonons by finite displacements (Phonopy), at the 32 wavevectors of a supercell of 32 atoms with 216 k-points, and long waves in every direction from the elastic constants under that stress. It misses instabilities at other wavevectors, and any that has healed by that strain. Wavevectors are in the conventional cell's reciprocal vectors. There is no spin–orbit coupling, zero-point motion or temperature.", "known_errors": "Values of this sort haven't been checked against measurements. In a sample of cases, a finer k-mesh with less smearing moved most peaks by under 1%, but several metals' by up to 7%. Where a curve pauses, the mesh can also decide whether that pause counts as the first peak, and so change the value severalfold. Single points in a second code, our DFT code, on the same structures gave most peak stresses within 2%, and all over 1 GPa within 6%. A metal's first slope is less certain than its peak. In tests of a metal with a guest, the finer mesh moved changes from the pure host of under 20% by up to 2 percentage points, so a smaller change means little.", "peak_stress_GPa": {"r2SCAN": 24.8, "PBEsol": 22.6, "RPBE": 20.7}, "agreement": "The methods span 4.1 GPa, or 18% of their mean size.", "strain_at_the_peak_percent": {"r2SCAN": 15.0, "PBEsol": 12.5, "RPBE": 15.0}, "how_the_path_ends": {"r2SCAN, PBEsol and RPBE": "The stress passes through a smooth peak."}, "earlier_instability": "Whether a distortion that the path forbids sets in earlier wasn't tested. In r²SCAN, in the pure host, no tested phonon or long wave is clearly unstable at a strain of 12.5%, where the stress is 96% of its highest.", "pure_host_peak_stress_on_the_same_k_points_GPa": {"r2SCAN": 32.3, "PBEsol": 29.8, "RPBE": 27.4}, "change_from_the_pure_host_percent": {"r2SCAN": -23.4, "PBEsol": -24.1, "RPBE": -24.5}, "agreement_on_the_change": "The methods agree on the sign. They span 1.1 percentage points, or 5% of their mean size.", "unstrained_crystal": {"space_group": "Pm-3m (221)", "conventional_cell_to_which_the_indices_refer_as_a_mean_over_the_supercell": {"r2SCAN": {"a_ang": 3.181}, "PBEsol": {"a_ang": 3.168}, "RPBE": {"a_ang": 3.211}}, "volume_that_the_guest_adds_good_to_about_1_r2SCAN_ang3": 3.4, "structure_r2SCAN": {"cell_ang": [[0.0, 6.362, 0.0], [6.362, 0.0, 0.0], [0.0, 0.0, -6.362]], "atoms_ang": ["W 1.618 4.743 -4.743", "W 4.743 1.618 -4.743", "W 0.000 0.000 -3.181", "W 1.618 1.618 -1.618", "W 3.181 0.000 0.000", "W 0.000 3.181 0.000", "W 1.618 1.618 -4.743", "W 3.181 3.181 -3.181", "W 4.743 1.618 -1.618", "W 1.618 4.743 -1.618", "W 3.181 3.181 0.000", "W 4.743 4.743 -4.743", "W 0.000 3.181 -3.181", "W 3.181 0.000 -3.181", "W 4.743 4.743 -1.618", "Sn 0.000 0.000 0.000"]}}, "path_r2SCAN": {"columns": ["strain_percent", "stress_GPa", "energy_meV_per_atom", "volume_change_percent", "strain_along_x_percent", "strain_along_y_percent", "the_W–W_bond_that_stretches_most_ang"], "rows": ["0.0 | 0.0 | 0.0 | 0.0 | 0.0 | 0.0 | 3.237", "1.0 | 3.62 | 1.8 | 0.4 | -0.3 | -0.3 | 3.272", "2.5 | 8.56 | 11.0 | 1.0 | -0.7 | -0.7 | 3.326", "5.0 | 15.4 | 40.8 | 2.0 | -1.5 | -1.5 | 3.417", "7.5 | 20.4 | 84.4 | 2.8 | -2.2 | -2.2 | 3.51", "10.0 | 23.1 | 136.4 | 3.4 | -3.0 | -3.0 | 3.607", "12.5 | 24.2 | 192.2 | 3.8 | -3.9 | -3.9 | 3.705", "15.0 | 24.8 | 248.8 | 4.3 | -4.8 | -4.8 | 3.799", "17.5 | 24.6 | 304.7 | 4.5 | -5.7 | -5.7 | 3.894", "20.0 | 21.9 | 357.1 | 4.2 | -6.8 | -6.8 | 3.938"]}, "path_PBEsol_strain_percent_and_stress_GPa": "0.0 0.0; 1.0 3.42; 2.5 8.14; 5.0 14.6; 7.5 19.3; 10.0 21.7; 12.5 22.6; 15.0 22.5; 17.5 21.6", "path_RPBE_strain_percent_and_stress_GPa": "0.0 -0.02; 1.0 3.15; 2.5 7.46; 5.0 13.3; 7.5 17.6; 10.0 19.7; 12.5 20.6; 15.0 20.7; 17.5 20.4; 20.0 17.1", "at_the_highest_stress_r2SCAN": {"space_group": "P4/mmm (123)", "stresses_xx_yy_zz_yz_xz_xy_GPa_tension_positive": [-0.01, -0.01, 24.8, 0.0, 0.0, 0.0], "bonds_in_the_cell_with_their_lengths_unstrained_and_here_ang": ["4 W–W: 3.24 to 3.80", "2 W–Sn: 3.18 to 3.66", "6 W–W: 3.18 to 3.66", "4 W–W: 3.13 to 3.52", "8 W–W: 2.74 to 2.85", "16 W–W: 2.77 to 2.86", "8 W–Sn: 2.80 to 2.88", "4 more sets", "12 W–W: 3.18 to 3.03", "4 W–Sn: 3.18 to 3.03", "8 W–W: 3.24 to 3.06"], "structure": {"cell_ang": [[0.0, 6.057, 0.0], [6.057, 0.0, 0.0], [0.0, 0.0, -7.316]], "atoms_ang": ["W 1.528 4.529 -5.416", "W 4.529 1.528 -5.416", "W 0.000 0.000 -3.658", "W 1.528 1.528 -1.900", "W 3.028 0.000 0.000", "W 0.000 3.028 0.000", "W 1.528 1.528 -5.416", "W 3.028 3.028 -3.658", "W 4.529 1.528 -1.900", "W 1.528 4.529 -1.900", "W 3.028 3.028 0.000", "W 4.529 4.529 -5.416", "W 0.000 3.028 -3.658", "W 3.028 0.000 -3.658", "W 4.529 4.529 -1.900", "Sn 0.000 0.000 0.000"]}}, "run_times": ["r²SCAN relaxation of the crystal, in VASP, 2 runs (1 atoms): 32 to 237 s each on 16 vCPUs (AMD EPYC).", "r²SCAN relaxations of the crystal with its guest, in VASP (16 atoms): 1,221 s on 32 vCPUs (AMD EPYC).", "r²SCAN relaxations along the path, in VASP, 3 runs (16 atoms): 1,269 to 1,556 s each on 32 vCPUs (AMD EPYC, Intel Xeon).", "r²SCAN relaxations along the path, in VASP, 2 runs (1 atoms): 268 to 558 s each on 16 vCPUs (AMD EPYC, Intel Xeon).", "r²SCAN phonons and stiffness of the unstrained crystal, in VASP (32 atoms): 3,227 s on 32 vCPUs (AMD EPYC).", "r²SCAN phonons and stiffness of the strained crystal, in VASP (32 atoms): 3,021 s on 32 vCPUs (AMD EPYC).", "r²SCAN single point at the peak, and a trial of moments, in VASP (16 atoms): 1,143 s on 32 vCPUs (Intel Xeon).", "PBEsol relaxation of the crystal, in VASP (16 atoms): 245 s on 32 vCPUs (AMD EPYC).", "PBEsol relaxations along the path, in VASP, 3 runs (16 atoms): 1,245 to 1,619 s each on 32 vCPUs (AMD EPYC).", "PBEsol relaxation of the crystal, in VASP (1 atoms): 34 s on 16 vCPUs (Intel Xeon).", "PBEsol relaxations along the path, in VASP (1 atoms): 265 s on 16 vCPUs (AMD EPYC).", "RPBE relaxation of the crystal, in VASP (16 atoms): 229 s on 32 vCPUs (AMD EPYC).", "RPBE relaxations along the path, in VASP, 5 runs (16 atoms): 1,225 to 1,899 s each on 32 vCPUs (AMD EPYC).", "RPBE relaxation of the crystal, in VASP (1 atoms): 74 s on 16 vCPUs (AMD EPYC).", "RPBE relaxations along the path, in VASP (1 atoms): 141 s on 16 vCPUs (Intel Xeon)."]}